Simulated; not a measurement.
{"formula": "MgPd3Au2", "space_group": "Cmmm", "property": "Bader charges", "method": {"name": "r²SCAN, with Bader's analysis of the density", "program": "our DFT code", "known_error": "In our tests on over 100 crystals, our DFT code's and VASP's mean charges of an element differed by 0.01 e in the median, and by about 0.3 e at most, in perchlorates, where our DFT code's match a calculation with all the electrons."}, "notes": ["Sites are numbered by element in the order of the structure's list, and are given only where an element's atoms differ by 0.05 e or more.", "A Bader charge is not an oxidation state: in a salt it's usually smaller, and in an alloy it also counts how the atoms share the space.", "Our own script averages the atoms' charges, and gives any maximum of the density on a bond between two like atoms of a non-metal or metalloid to those atoms.", "Electrons between the atoms, as in an electride, count as an atom's unless the density has a maximum there.", "The values leave out spin–orbit coupling."], "values": {"mean_charges_e": {"Mg": 1.63, "Pd": -0.28, "Au": -0.39}, "charges_of_unlike_sites_e": {"Pd1": -0.42, "Pd2": -0.22}, "mean_basin_volumes_Å3": {"Mg": 5.4, "Pd": 17.3, "Au": 19.1}}, "structure": {"cell": {"a": 4.074, "b": 12.241, "c": 3.83}, "sites": [["Mg", "2a", 0, 0, 0], ["Pd", "2c", 0.5, 0, 0.5], ["Pd", "4j", 0, 0.166, 0.5], ["Au", "4i", 0, 0.3365, 0]], "relaxed_in": "r²SCAN", "starting_structure": "a guess, made by putting other elements into another crystal's structure, and relaxing or resizing it with learned potentials"}, "ground_state": {"method": "r²SCAN", "program": "our DFT code", "energy_above_hull_meV_per_atom": 0, "magnetic_order": "none"}, "run_times": {"this_property": ["Our DFT code, r²SCAN single point with Bader charges (6 atoms, 864 k-points): 23 s on 4 vCPUs (AMD EPYC)."]}}